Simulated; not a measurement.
{"series": "Ordered monolayers: R–C≡CH → RCC* + ½ H₂; bare Mo(110); 3.58 molecules per nm²", "what_changes": "the tail", "about": "These values are gathered from the members' own records, and the series may have further members that aren't given here. A pair of members is compared in the methods that have both. The methods disagree on it if two put it in opposite orders, each by more than any stated margin, and it's otherwise too close to tell if one is within that margin. Signs are counted likewise. A percentage is null where the mean size is within the margin. Agreement between methods doesn't show that they're right.", "quantities": [{"quantity": "the energy of the equation, per molecule, in eV", "methods_and_checks": ["Plane-wave PAW DFT in VASP 6.6.1, at 0 K with no vibrations. rev-vdW-DF2 relaxed the structures, and r²SCAN+rVV10, optB88-vdW and BEEF-vdW are single points on those. These calculations missed our marks against measured monolayers, as their changes of work function are off by 69 to 87%, mostly too negative, and their energies are unchecked. A second, harder search of 55 random layers found a packing over 0.1 eV lower for 3 of them, by up to 0.3 eV (16%). It moved their changes of work function, which depend strongly on the packing, by about 0.14 eV (12%) on average, and by up to 1.6 eV."], "members": [{"member": "R = butyl", "rev-vdW-DF2": -3.75, "r²SCAN+rVV10": -4.01, "optB88-vdW": -3.68, "BEEF-vdW": -3.23}, {"member": "R = phenyl", "rev-vdW-DF2": -3.76, "r²SCAN+rVV10": -4.06, "optB88-vdW": -3.69, "BEEF-vdW": -3.19}, {"member": "R = octyl", "rev-vdW-DF2": -4.09, "r²SCAN+rVV10": -4.36, "optB88-vdW": -4.15, "BEEF-vdW": -3.51}, {"member": "R = 1H,1H,2H,2H-perfluorodecyl", "rev-vdW-DF2": -4.11, "r²SCAN+rVV10": -4.57, "optB88-vdW": -4.42, "BEEF-vdW": -3.8}, {"member": "R = dodecyl", "rev-vdW-DF2": -4.4, "r²SCAN+rVV10": -4.65, "optB88-vdW": -4.6, "BEEF-vdW": -3.82}, {"member": "R = octadecyl", "rev-vdW-DF2": -4.91, "r²SCAN+rVV10": -5.19, "optB88-vdW": -5.31, "BEEF-vdW": -4.2}], "agreement": {"margin": 0.1, "all methods": {"on_each_member's_sign": {"agree": 6, "disagree": 0}, "on_each_pair's_order": {"agree": 12, "disagree": 0, "too_close_to_tell": 3}}, "r²SCAN+rVV10 against rev-vdW-DF2": {"on_each_member's_sign": {"agree": 6, "disagree": 0}, "on_each_pair's_order": {"agree": 12, "disagree": 0, "too_close_to_tell": 3}, "mean_difference": -0.303, "mean_absolute_difference_as_percent_of_the_mean_size": 7.3, "mean_absolute_difference_in_changes_between_members_as_percent_of_their_mean_size": 15.2}, "optB88-vdW against rev-vdW-DF2": {"on_each_member's_sign": {"agree": 6, "disagree": 0}, "on_each_pair's_order": {"agree": 13, "disagree": 0, "too_close_to_tell": 2}, "mean_difference": -0.138, "mean_absolute_difference_as_percent_of_the_mean_size": 4.4, "mean_absolute_difference_in_changes_between_members_as_percent_of_their_mean_size": 46.9}, "BEEF-vdW against rev-vdW-DF2": {"on_each_member's_sign": {"agree": 6, "disagree": 0}, "on_each_pair's_order": {"agree": 12, "disagree": 0, "too_close_to_tell": 3}, "mean_difference": 0.545, "mean_absolute_difference_as_percent_of_the_mean_size": 13.1, "mean_absolute_difference_in_changes_between_members_as_percent_of_their_mean_size": 28.3}}}, {"quantity": "the change of work function, in eV", "methods_and_checks": ["Plane-wave PAW DFT in VASP 6.6.1, at 0 K with no vibrations. rev-vdW-DF2 relaxed the structures, and r²SCAN+rVV10, optB88-vdW and BEEF-vdW are single points on those. These calculations missed our marks against measured monolayers, as their changes of work function are off by 69 to 87%, mostly too negative, and their energies are unchecked. A second, harder search of 55 random layers found a packing over 0.1 eV lower for 3 of them, by up to 0.3 eV (16%). It moved their changes of work function, which depend strongly on the packing, by about 0.14 eV (12%) on average, and by up to 1.6 eV."], "members": [{"member": "R = butyl", "rev-vdW-DF2": -0.88, "r²SCAN+rVV10": -0.92, "optB88-vdW": -0.85, "BEEF-vdW": -0.73}, {"member": "R = phenyl", "rev-vdW-DF2": -0.73, "r²SCAN+rVV10": -0.76, "optB88-vdW": -0.7, "BEEF-vdW": -0.58}, {"member": "R = octyl", "rev-vdW-DF2": -0.88, "r²SCAN+rVV10": -0.93, "optB88-vdW": -0.85, "BEEF-vdW": -0.74}, {"member": "R = 1H,1H,2H,2H-perfluorodecyl", "rev-vdW-DF2": 0.65, "r²SCAN+rVV10": 0.62, "optB88-vdW": 0.7, "BEEF-vdW": 0.81}, {"member": "R = dodecyl", "rev-vdW-DF2": -0.85, "r²SCAN+rVV10": -0.89, "optB88-vdW": -0.82, "BEEF-vdW": -0.72}, {"member": "R = octadecyl", "rev-vdW-DF2": -0.88, "r²SCAN+rVV10": -0.92, "optB88-vdW": -0.84, "BEEF-vdW": -0.74}], "agreement": {"margin": 0.3, "all methods": {"on_each_member's_sign": {"agree": 6, "disagree": 0}, "on_each_pair's_order": {"agree": 5, "disagree": 0, "too_close_to_tell": 10}}, "r²SCAN+rVV10 against rev-vdW-DF2": {"on_each_member's_sign": {"agree": 6, "disagree": 0}, "on_each_pair's_order": {"agree": 5, "disagree": 0, "too_close_to_tell": 10}, "mean_difference": -0.0383, "mean_absolute_difference_as_percent_of_the_mean_size": 4.7, "mean_absolute_difference_in_changes_between_members_as_percent_of_their_mean_size": 1.6}, "optB88-vdW against rev-vdW-DF2": {"on_each_member's_sign": {"agree": 6, "disagree": 0}, "on_each_pair's_order": {"agree": 5, "disagree": 0, "too_close_to_tell": 10}, "mean_difference": 0.035, "mean_absolute_difference_as_percent_of_the_mean_size": 4.3, "mean_absolute_difference_in_changes_between_members_as_percent_of_their_mean_size": 1.6}, "BEEF-vdW against rev-vdW-DF2": {"on_each_member's_sign": {"agree": 6, "disagree": 0}, "on_each_pair's_order": {"agree": 5, "disagree": 0, "too_close_to_tell": 10}, "mean_difference": 0.145, "mean_absolute_difference_as_percent_of_the_mean_size": 17.9, "mean_absolute_difference_in_changes_between_members_as_percent_of_their_mean_size": 2.3}}}]}